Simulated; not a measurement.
{"property": "segregation of a dopant, solute or vacancy to a planar fault", "host": "RuAl", "host_structure": "B2", "fault": "antiphase boundary on (1 1 2), with a shift of 1/2[1 1 -1]", "guest": "a vacancy of Ru", "series": ["Guests on sites of Ru at the antiphase boundary on (1 1 2), with a shift of 1/2[1 1 -1] in B2 RuAl"], "definition": "A segregation energy is that of the cell with the guest at a site, less that with it at the reference, 11.6 Å from the fault's middle. A negative one means that the fault binds the guest. As the clean fault relaxed, its two sides moved 0.5 Å sideways from the ideal structure's.", "method": "r²SCAN, with plane waves and PAW, in a fixed periodic cell of 160 sites, in which the faults lie 24 Å apart and the guest 8.4 Å from its images. The learned potential PET-MAD, which knows no charge, relaxed 15 starts, with the guest or its neighbours pushed off each site. r²SCAN relaxed every atom, from each ideal site, keeping each start's symmetry. The plane waves faded out smoothly about a cutoff of 450 eV, with Gaussian smearing of 0.2 eV, and energies are taken to zero width. It was relaxed on 3×3×1 k-points, and its energy is on 9×7×2. The DFT code's search for lower electronic states ran on each final structure, on the coarser mesh, and included magnetic ones. PBEsol and RPBE repeated the main sites as single points on r²SCAN's structures, at 360 and 360 eV. The structures were scaled by 0.998 for PBEsol and 1.013 for RPBE, which brings the pure host to that functional's own volume. There is no spin–orbit coupling, and no vibration or temperature. Neighbours are listed out to 3.15 Å, or to 1.22 times the nearest one's distance if that is more.", "known_errors": "These segregation energies haven't been checked against measurements. Wider or longer cells, or denser k-meshes, moved the energies of ten substitutional solutes in nonmagnetic elemental metals by 0.005 eV (5%) on average, and at most by 0.02. Larger cells weren't tried in compounds. A search with three times the starts and no symmetry changed one of 13 cases drawn at random, none of them an interstitial, by over 0.01 eV. That was Ni in TiN, by 0.06, which can leave its site in several directions. A metal's expansion is an estimate, corrected by the finer mesh's stress and a guessed stiffness, and can differ by 0.05 Å from its relaxed structure's.", "doubts": ["Some of these results are doubtful; see the notes after them."], "segregation_energy_on_the_site_nearest_the_fault's_middle_eV": {"r2SCAN": -0.114, "PBEsol": -0.117, "RPBE": -0.106}, "agreement": "The methods agree on the sign. They span 0.011, or 10% of their mean size.", "sites": [{"height_ang": -0.59, "segregation_energy_eV": {"r2SCAN": -0.114, "PBEsol": -0.117, "RPBE": -0.106}, "r2SCAN": {"without_the_guest": {"neighbours_ang": "2 Ru at 2.499, 1 Al at 2.580, 1 Al at 2.591, 1 Al at 2.643, 2 Al at 2.650, 1 Ru at 2.697, 2 Ru at 2.894, 1 Al at 2.903, 1 Ru at 2.975", "bader_charge_e": -1.26}, "neighbours_ang": "1 Al at 2.191, 2 Ru at 2.441, 2 Al at 2.562, 1 Al at 2.594, 1 Al at 2.601, 1 Ru at 2.685, 2 Ru at 2.933, 1 Al at 2.940, 1 Ru at 3.053", "segregation_on_the_coarser_mesh_eV": -0.111}}, {"height_ang": -1.69, "segregation_energy_eV": {"r2SCAN": 0.345, "PBEsol": 0.349, "RPBE": 0.375}, "r2SCAN": {"without_the_guest": {"neighbours_ang": "2 Al at 2.511, 1 Al at 2.589, 1 Al at 2.594, 2 Al at 2.648, 1 Ru at 2.697, 1 Al at 2.722, 1 Al at 2.814, 2 Ru at 2.894, 1 Ru at 3.060, 2 Ru at 3.076", "bader_charge_e": -2.3}, "neighbours_ang": "2 Al at 2.305, 1 Ru at 2.438, 2 Al at 2.575, 2 Al at 2.682, 1 Al at 2.746, 1 Al at 2.981, 2 Ru at 3.003, 2 Ru at 3.025, 1 Ru at 3.118", "segregation_on_the_coarser_mesh_eV": 0.35}}, {"height_ang": -3.02, "segregation_energy_eV": {"r2SCAN": 0.157}, "r2SCAN": {"without_the_guest": {"neighbours_ang": "1 Al at 2.486, 2 Al at 2.516, 1 Al at 2.580, 3 Al at 2.590, 1 Al at 2.602, 1 Ru at 2.975, 2 Ru at 2.997, 1 Ru at 3.002, 2 Ru at 3.076", "bader_charge_e": -2.39}, "neighbours_ang": "1 Al at 2.309, 2 Al at 2.463, 1 Al at 2.559, 1 Al at 2.592, 2 Al at 2.597, 1 Al at 2.629, 3 Ru at 2.992, 1 Ru at 3.001, 2 Ru at 3.080", "segregation_on_the_coarser_mesh_eV": 0.142}}, {"height_ang": -10.35, "segregation_energy_eV": {"r2SCAN": 0.001}, "r2SCAN": {"without_the_guest": {"neighbours_ang": "8 Al at 2.583, 6 Ru at 2.983", "bader_charge_e": -2.12}, "neighbours_ang": "3 Al at 2.583, 5 Al at 2.589, 4 Ru at 2.977, 2 Ru at 2.981", "segregation_on_the_coarser_mesh_eV": 0.008}}, {"height_ang": -11.57, "role": "the reference", "stands_at_eV": 0.0, "r2SCAN": {"without_the_guest": {"neighbours_ang": "8 Al at 2.583, 6 Ru at 2.983", "bader_charge_e": -2.12}, "neighbours_ang": "8 Al at 2.588, 6 Ru at 2.979"}}], "relaxation_volume_at_the_reference_from_the_cell's_pressure_r2SCAN_ang3": -1.7, "clean_fault_r2SCAN": {"energy_mJ_per_m2": 942, "expansion_along_the_normal_ang": 0.1, "volume_for_each_site_ang3": 13.33}, "perfect_crystal_r2SCAN": {"space_group": "Pm-3m (221)", "unstrained_cell_to_which_the_indices_refer": {"a_ang": 2.983, "b_ang": 2.983, "c_ang": 2.983, "alpha": 90.0, "beta": 90.0, "gamma": 90.0}, "bulk_modulus_at_fixed_shape_and_sites_GPa": 220}, "structures_r2SCAN": {"about": "The atoms are those nearest the guest, in Å from it, with z along the fault's normal.", "cell_ang": [[8.438, 0.0, 0.0], [0.0, 10.334, 0.0], [0.0, -1.344, 24.459]], "at_a_height_of_-0.59_ang": ["Al 0.000 2.190 -0.039", "Ru 2.066 0.451 1.218", "Ru -2.066 0.451 1.218", "Al 2.021 -0.940 -1.264", "Al -2.021 -0.940 -1.264", "Al 0.000 0.810 -2.464", "Al 0.000 -2.599 -0.085", "Ru 0.000 -1.251 2.376", "Ru 2.169 1.626 -1.121", "Ru -2.169 1.626 -1.121", "Al 0.000 1.310 2.632", "Ru 0.000 -1.791 -2.473", "Al 2.096 -2.146 1.381", "Al -2.096 -2.146 1.381", "Al 2.085 3.007 1.379", "Al -2.085 3.007 1.379", "Ru 0.000 3.376 -2.354", "Ru 2.100 -0.015 -3.656", "Ru -2.100 -0.015 -3.656", "Ru 4.219 -0.034 -0.061", "Ru 2.097 -3.520 -1.094", "Ru -2.097 -3.520 -1.094", "Al 2.107 -0.459 3.748", "Al -2.107 -0.459 3.748", "Ru 0.000 3.919 2.420", "Al 0.000 -3.829 2.582"], "at_the_reference": ["Al 0.000 -2.585 -0.003", "Al 0.000 2.585 -0.001", "Al -2.118 0.860 1.212", "Al 2.118 0.860 1.212", "Al 0.000 -0.860 2.442", "Al 0.000 0.862 -2.441", "Al -2.118 -0.856 -1.217", "Al 2.118 -0.856 -1.217", "Ru -2.104 -1.720 1.215", "Ru 2.104 -1.720 1.215", "Ru -2.104 1.723 -1.218", "Ru 0.000 1.723 2.431", "Ru 2.104 1.723 -1.218", "Ru 0.000 -1.720 -2.434", "Ru 0.000 -3.427 2.421", "Ru -2.101 0.005 3.634", "Ru 2.101 0.005 3.634", "Ru -2.100 -3.427 -1.216", "Ru 2.100 -3.427 -1.216", "Ru 0.000 3.430 -2.425", "Ru -2.100 3.431 1.211", "Ru 2.100 3.431 1.211", "Ru -2.102 0.001 -3.639", "Ru 2.102 0.001 -3.639", "Ru 4.219 -0.001 0.000"]}, "notes_on_the_results": {"doubts": ["The guest made whole atomic planes slide, by up to 0.27 Å, which a lone guest couldn't do, so its energy there may be too low."]}, "run_times": ["r²SCAN relaxation of the perfect crystal, in the DFT code (2 atoms): 15 s on 8 vCPUs (AMD EPYC).", "a search of a boundary's structures on the learned potential PET-MAD (40 atoms): 31 s on 16 vCPUs (Intel Xeon).", "r²SCAN relaxation of a fault, with single points of it and of the perfect crystal, in the DFT code (40 atoms): 887 s on 16 vCPUs (AMD EPYC).", "a search of a guest's sites and forms on the learned potential PET-MAD (160 atoms): 47 s on 16 vCPUs (AMD EPYC).", "r²SCAN runs of the wide cell without a guest, in the DFT code, 2 runs (160 atoms): 255 to 278 s each on 16 vCPUs (AMD EPYC, Intel Xeon 6975P-C).", "r²SCAN relaxation and single point of a guest at one site, in the DFT code, 5 runs (159 atoms): 1,478 to 2,477 s each on 16 vCPUs (AMD EPYC 9755, Intel Xeon 6975P-C, Intel Xeon Platinum 8488C).", "PBEsol search for the perfect crystal's volume, in the DFT code (2 atoms): 6 s on 8 vCPUs (AMD EPYC).", "PBEsol single points on r²SCAN's structures, in the DFT code, 3 runs (159 atoms): 809 to 1,127 s each on 16 vCPUs (AMD EPYC 9755, Intel Xeon Platinum 8488C).", "RPBE search for the perfect crystal's volume, in the DFT code (2 atoms): 9 s on 8 vCPUs (AMD EPYC).", "RPBE single points on r²SCAN's structures, in the DFT code, 3 runs (159 atoms): 414 to 832 s each on 16 vCPUs (AMD EPYC, AMD EPYC 9755, Intel Xeon 6975P-C)."]}